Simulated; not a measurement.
{"reaction": "Ru(C6H6) + H2 → RuH2(C6H6)", "what": "Oxidative addition in the gas: the metal inserts into the H–H bond of H2.", "abbreviations": {"C6H6": "benzene, C6H6"}, "about": "One reaction of two uncharged molecules in the gas. The first is a precursor for atomic layer or chemical vapour deposition, a fragment of one or the product of its earlier exchanges, and the other a co-reactant, etchant, by-product or radical that it may meet. Such reactions run where doses overlap, and are only analogues of those on a surface. The reaction was listed by rule, so the same pair may react faster in another way, and its molecules may never have been made. Each is taken as a monomer, though some, such as BH3 and many of Al's, dimerise. Formulas show which atoms are joined, and no multiple bonds.", "method": {"program": "PySCF 2.15.1, in Gaussian basis sets with density fitting. Elements beyond Kr have scalar-relativistic core potentials, and lighter ones no relativity.", "search": "The learned potential OrbMol-v2 searched each molecule's shapes, conformers and spins. It sought the path from random guesses with the bonds half made, and by drawing the free molecules together, and followed each saddle down on both sides. Isomers of one complex are taken to interconvert freely.", "structures": "The lowest few forms of each molecule and the lowest path's saddles were relaxed in ωB97X-D3(BJ), in def2-TZVP with def2-SVP on C and H. So were that path's intermediates, and the reactants' complex and the deepest one where the potential binds them by over 34 kJ/mol, in one whole spin. That functional also gave the harmonic vibrations (by finite differences), the dipoles, the Mayer bond orders and the Hirshfeld charges, whose free atoms are spherical, spin-restricted Hartree–Fock ones. A structure that is marked as repeated is ωB97X-V's instead, as are its vibrations.", "energies": "Single points on those structures in def2-TZVPD, with no counterpoise correction. ωB97M-V is the main method, and each molecule has the spin that is lowest in it. Open shells are unrestricted, and so is a singlet saddle, pair's complex or molecule with a partly filled d shell, where ωB97X-D3(BJ) finds that lower. Those states were tested for stability only in that functional, from which the others start. The d⁰ molecules of Cr, Ru and Os were tested too, unless a doubt says otherwise, but are taken as open shells only where all four functionals prefer that by 8 kJ/mol or more, since exact exchange favours it. Other singlet molecules are restricted and untested. r²SCAN has no exact exchange, and usually puts barriers too low. Spin–orbit coupling is left out, but for the levels of free O, OH and halogen atoms, which are from separate first-order PBE0 runs in our DFT code.", "CCSD(T)": "On restricted Hartree–Fock orbitals with a frozen core, in def2-TZVPP, plus MP2's change on going to def2-QZVPP. It isn't extrapolated to a complete basis. Transition metals' outer s and p shells, and the d shells of Ga to Br and In to I, are correlated in these valence bases with no counterpoise correction, which overbinds their saddles and complexes (by up to 26 kJ/mol, or 39%, in a few tests in MP2).", "thermal_terms": "Ideal gases at 1 bar, of rigid rotors with unscaled harmonic vibrations, each in one conformer. The entropy of modes under about 100 cm⁻¹ is damped by Grimme's formula. All the methods share these terms."}, "known_errors": ["Against measurements on small molecules, ωB97M-V missed three of our five marks. Its reaction enthalpies are off by 7 kJ/mol on average (8%) in 27 cases with no transition metal, which passed, and by 20 (24%) in 14 with one, which missed. Its 16 rates of abstraction are off threefold on average, which passed. Its 12 other rates are off twentyfold, and their changes between like cases by 106%, which missed. The worst are its only two of transition metals: Ti(NMe2)4 with NH3 is ten million times too slow, for no known reason, and Fe(CO)4 with H2, which changes spin, 20,000 times too fast. Its 20 activation energies are off by 7 kJ/mol (42%), which missed. In that order CCSD(T), which lacks that Ti case, is off by 6%, 16%, elevenfold, eightfold and 21%. Four more cases have no calculated rate. Nearly all the rates are of silanes and germanes, and none is of Mo, W, Ru, Rh or Ir, nor of an exchange between centres, a silylation, an addition to an oxo or a transfer of O.", "In 47 random cases with a rate, most of them small, a separate search from other random starts gave one over ten times higher in 1 (2%), by 300,000 times, and over ten times lower in 2.", "DFT refines only the potential's lowest saddle for a stage, unless that fails. "], "molecules": {"Ru(C6H6)": {"repeated": "So it was repeated in ωB97X-V, which gave any structure and vibrations here. ", "spin": "triplet", "other_spins_over_it_kJ_mol": {"singlet, as one determinant that mixes spins (⟨S²⟩ is 1.01 in ωB97M-V), so the pure spin's gap can be twice this": {"ωB97M-V": 33.9, "PW6B95-D3(BJ)": 31.0, "PBE0-D3(BJ)": 33.7, "r²SCAN-D4": 37.4}}, "charges_e": ["Ru +0.20"], "dipole_D": 0.64, "symmetry_number": 6}, "H2": {"spin": "singlet", "reacting_bonds": ["H–H 0.76 Å, order 1.00"], "dipole_D": 0.0, "symmetry_number": 2}, "RuH2(C6H6)": {"spin": "singlet", "reacting_bonds": ["Ru–H 1.60 Å, order 0.90"], "charges_e": ["Ru +0.26"], "dipole_D": 3.16, "symmetry_number": 1}}, "the_parted_bond_in_the_product": "H–H 1.86 Å, order 0.03", "reaction_enthalpy_at_298_K_kJ_mol": {"ωB97M-V": -126.2, "PW6B95-D3(BJ)": -119.1, "PBE0-D3(BJ)": -127.5, "r²SCAN-D4": -147.3, "CCSD(T)": -141.7, "range": "28.2 kJ/mol, 21% of their mean size", "signs": "agree"}, "of_which_zero_point_kJ_mol": 18.1, "reaction_entropy_at_298_K_J_mol_K": -113.2, "ωB97M-V_reaction_free_energy_at_1_bar_kJ_mol": {"100 °C": -83.6, "200 °C": -71.4, "300 °C": -58.9, "400 °C": -46.4}, "paths": [{"whole_spin": "singlet", "tries": 160, "path": "The lowest found, which DFT didn't confirm whole, so it has no rate. A lower one may exist.", "stages": [{"repeated": "So it was repeated in ωB97X-V, which gave any structure and vibrations here.", "no_saddle_in_DFT": "The potential has one between the reactants' complex and the product. DFT converged one from it, but its descents didn't reach those minima.", "electronic_energy_of_the_potentials_saddle_over_the_free_reactants_kJ_mol": {"ωB97M-V": 33.4, "PW6B95-D3(BJ)": 28.1, "PBE0-D3(BJ)": 31.1, "r²SCAN-D4": 33.9, "range": "5.8 kJ/mol, 18% of their mean size", "signs": "agree"}}]}, {"whole_spin": "triplet", "tries": 192, "path": "The lowest found, which DFT didn't confirm whole, so it has no rate. A lower one may exist.", "stages": [{"repeated": "So it was repeated in ωB97X-V, which gave any structure and vibrations here.", "no_saddle_in_DFT": "The potential has one between the reactants' complex and an intermediate with both the old and the new bonds. DFT converged no saddle from it.", "electronic_energy_of_the_potentials_saddle_over_the_free_reactants_kJ_mol": {"ωB97M-V": -8.1, "PW6B95-D3(BJ)": -11.7, "PBE0-D3(BJ)": -9.6, "r²SCAN-D4": -5.3, "range": "6.4 kJ/mol, 74% of their mean size", "signs": "agree"}}, {"saddle_between": "an intermediate with both the old and the new bonds and the product, by descents in DFT", "imaginary_mode_cm-1": "300i", "enthalpy_over_the_free_reactants_at_298_K_kJ_mol": {"ωB97M-V": -53.4, "PW6B95-D3(BJ)": -43.8, "PBE0-D3(BJ)": -59.1, "r²SCAN-D4": -82.1, "CCSD(T)": -54.5, "range": "38.3 kJ/mol, 65% of their mean size", "signs": "agree"}, "of_which_zero_point_kJ_mol": 7.1, "entropy_at_298_K_J_mol_K": -87.7, "parting": ["H–H 1.75 Å, order 0.08"], "forming": ["Ru–H 1.61 Å, order 0.91", "Ru–H 1.61 Å, order 0.88"], "charge_on_the_first_reactants_atoms_e": 0.25, "spin_on_them": 1.89, "structure_Å": "Ru 0.00 0.00 0.00; C -1.28 -1.23 -1.35; H -0.94 -1.86 -2.18; C -1.58 0.15 -1.58; H -1.47 0.58 -2.57; C -2.00 0.96 -0.49; H -2.19 2.02 -0.65; C -2.12 0.41 0.82; H -2.41 1.05 1.65; C -1.82 -0.95 1.04; H -1.89 -1.37 2.04; C -1.41 -1.78 -0.05; H -1.15 -2.82 0.13; H 1.35 0.45 0.77; H 1.31 0.06 -0.93"}], "lowest_complexes_found": [{"what": "an intermediate with both the old and the new bonds", "enthalpy_over_the_free_reactants_at_298_K_kJ_mol": {"ωB97M-V": -75.7, "PW6B95-D3(BJ)": -70.7, "PBE0-D3(BJ)": -83.7, "r²SCAN-D4": -98.9, "range": "28.2 kJ/mol, 34% of their mean size", "signs": "agree"}, "entropy_at_298_K_J_mol_K": -85.9, "parting": ["H–H 0.88 Å, order 0.61"], "forming": ["Ru–H 1.76 Å, order 0.40", "Ru–H 1.75 Å, order 0.37"], "charge_on_the_first_reactants_atoms_e": 0.03, "spin_on_them": 1.9}]}], "doubts": ["Some of these results are doubtful; see the notes after them."], "notes_on_the_results": {"doubts": ["CCSD(T) is unsure for the triplet saddle, whose T1 diagnostic is 0.085."]}, "run_times": ["search over shapes, conformers and spins, with the learned potential OrbMol-v2, 3 runs (2 to 15 atoms): 12 to 88 s each on 4 vCPUs (AMD EPYC, Intel Xeon).", "ωB97X-D3(BJ) relaxations and vibrations, and single points in four functionals, in PySCF, 2 runs (13 to 15 atoms): 948 to 1,203 s each on 8 vCPUs (AMD EPYC).", "ωB97X-D3(BJ) relaxations and vibrations, and single points in four functionals, in PySCF (2 atoms): 8 s on 4 vCPUs (AMD EPYC).", "search for a reaction's path, with the learned potential OrbMol-v2, 4 runs (15 atoms): 264 to 454 s each on 16 vCPUs (AMD EPYC, Intel Xeon).", "ωB97X-D3(BJ) saddle search and vibrations, and single points in four functionals, in PySCF, 3 runs (15 atoms): 1,337 to 6,684 s each on 8 vCPUs (AMD EPYC).", "ωB97X-V saddle search and vibrations, and single points in four functionals, in PySCF, 2 runs (15 atoms): 12,391 to 15,832 s each on 16 vCPUs (AMD EPYC).", "ωB97X-D3(BJ) relaxation of a complex, its vibrations, and single points in four functionals, in PySCF (15 atoms): 1,073 s on 8 vCPUs (AMD EPYC).", "CCSD(T) in a triple-zeta basis, and MP2 in that and a quadruple-zeta one, in PySCF, 2 runs (13 to 15 atoms): 8,299 to 10,395 s each on 32 vCPUs (AMD EPYC, Intel Xeon).", "ωB97X-V relaxations and vibrations, and single points in four functionals, in PySCF (13 atoms): 893 s on 16 vCPUs (AMD EPYC).", "CCSD(T) in a triple-zeta basis, and MP2 in that and a quadruple-zeta one, in PySCF (2 atoms): 4 s on 4 vCPUs (AMD EPYC).", "CCSD(T) in a triple-zeta basis, and MP2 in that and a quadruple-zeta one, in PySCF (15 atoms): 2,481 s on 16 vCPUs (Intel Xeon)."]}